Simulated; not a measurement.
{"formula": "Ca2ScF7", "space_group": "P2_1/c", "property": "Bader charges", "method": {"name": "r²SCAN, with Bader's analysis of the density", "program": "our DFT code", "known_error": "In our tests on over 100 crystals, our DFT code's and VASP's mean charges of an element differed by 0.01 e in the median, and by about 0.3 e at most, in perchlorates, where our DFT code's match a calculation with all the electrons."}, "notes": ["A Bader charge is not an oxidation state: in a salt it's usually smaller, and in an alloy it also counts how the atoms share the space.", "Our own script averages the atoms' charges, and gives any maximum of the density on a bond between two like atoms of a non-metal or metalloid to those atoms.", "The remaining notes are on the crystal's structure and ground state.", "The gap of a halide in r²SCAN is typically 25 to 35% too narrow, by our tests."], "values": {"mean_charges_e": {"Ca": 1.72, "Sc": 2.24, "F": -0.81}, "mean_basin_volumes_Å3": {"Ca": 11.3, "Sc": 8.0, "F": 12.9}}, "structure": {"cell": {"a": 5.235, "b": 11.656, "c": 7.903, "beta": 90.52}, "sites": [["Ca", "4e", 0.2306, 0.0623, 0.324], ["Ca", "4e", 0.2319, 0.721, 0.4458], ["Sc", "4e", 0.2785, 0.1267, 0.7852], ["F", "4e", 0.0043, 0.2425, 0.307], ["F", "4e", 0.0076, 0.1042, 0.5838], ["F", "4e", 0.1891, 0.5413, 0.2953], ["F", "4e", 0.2088, 0.1429, 0.0365], ["F", "4e", 0.363, 0.5741, 0.6276], ["F", "4e", 0.4958, 0.2241, 0.2927], ["F", "4e", 0.4942, 0.1039, 0.5695]], "relaxed_in": "r²SCAN", "starting_structure": "a guess, made by putting other elements into another crystal's structure, and relaxing or resizing it with learned potentials"}, "ground_state": {"method": "r²SCAN", "program": "our DFT code", "energy_above_hull_meV_per_atom": 7, "magnetic_order": "none"}, "run_times": {"this_property": ["Our DFT code, r²SCAN single point with Bader charges (40 atoms, 84 k-points): 33 s on 16 vCPUs (Intel Xeon)."]}}